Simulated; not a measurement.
{"formula": "Fr2S2", "space_group": "Immm", "property": "effective masses", "method": {"name": "r²SCAN+rVV10 without spin–orbit coupling or phonons, as the bare bands' conductivity masses, averaged over each edge's carriers at 300 K", "program": "The DFT code and BoltzTraP2 26.3.1", "known_error": "In our tests against HSE06 with spin–orbit coupling, r²SCAN's mean masses were 8% off for the electrons of 12 semiconductors and 13% off for the holes of nine, which were mostly too light."}, "notes": ["A carrier's mass is the harmonic mean over directions.", "The distance to the next band is the least at one k-point, among the states within 0.1 eV of the edge.", "Coordinates of k are in the reciprocal axes of the conventional cell.", "The remaining notes are on the crystal's structure and ground state.", "Nearly all the compounds of Fr from which the hull is built are copies of like elements' compounds, so a missing competing phase is likelier than usual.", "The gap in r²SCAN+rVV10 is typically 20 to 30% too narrow, by our tests."], "caution": "The crystal's structure or ground state is in some doubt; see the notes after the results.", "structure": {"cell": {"a": 5.124, "b": 7.603, "c": 8.94}, "sites": [["Fr", "4i", 0, 0, 0.2556], ["S", "4g", 0, 0.361, 0]], "relaxed_in": "r²SCAN+rVV10", "starting_structure": "a guess, made by putting other elements into another crystal's structure, with its cell estimated from like compounds, by learned potentials and a fit to DFT's volumes"}, "values": {"electron_mass_mₑ": 0.53, "electron_masses_by_direction_mₑ": {"along c": 0.47, "along a": 0.5, "along b": 0.65}, "electron_density_of_states_mass_mₑ": 0.83, "effective_density_of_conduction_states_at_300_K_per_cm3": 1.9e+19, "conduction_bottom_at": "near k = (0, 0.34, 0)", "distance_to_the_next_conduction_band_eV": 1.18, "hole_mass_mₑ": 1.2, "hole_masses_by_direction_mₑ": {"along b": 0.89, "along c": 1.3, "along a": 1.9}, "hole_density_of_states_mass_mₑ": 1.3, "effective_density_of_valence_states_at_300_K_per_cm3": 3.5e+19, "valence_top_at": "Γ", "distance_to_the_next_valence_band_eV": 0.47}, "ground_state": {"method": "r²SCAN+rVV10", "program": "dft", "energy_above_hull_meV_per_atom": 9, "magnetic_order": "none"}, "notes_on_the_results": {"notes": ["The remaining notes are on the crystal's structure and ground state.", "The crystal lies 9 meV per atom above another structure of this formula, one built by analogy with a form of NaS, in space group P6_3/mmc."]}, "run_times": {"this_property": ["r²SCAN+rVV10 single point with band energies, 4 runs (4 atoms, 72 k-points): from 8 s (bands at 54 k-points) to 16 s (bands at 144 k-points) on 4 vCPUs (AMD EPYC), summing to 40 s.", "r²SCAN+rVV10 single point with band energies, 3 runs (4 atoms, 72 k-points): from 7 s (bands at 237 k-points) to 11 s (bands at 320 k-points) on 16 vCPUs (AMD EPYC), summing to 26 s.", "BoltzTraP2, band interpolation and Boltzmann transport (4 atoms, 3 bands, 433 irreducible k-points): 14 s on 4 vCPUs (Intel Xeon).", "Together these used 11 vCPU-minutes."]}}